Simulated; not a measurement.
{"formula": "RaPb2S3", "space_group": "Immm", "property": "band gap", "method": {"name": "HSE06, without phonons or spin–orbit coupling, but for the values that name the coupling", "program": "dft", "known_error": "In our tests on 56 compounds of Tl, Pb or Bi, HSE06 without spin–orbit coupling missed the measured gap by 0.5 eV on average, and was usually too wide."}, "notes": ["The change that spin–orbit coupling makes to the gap is from HSE06 made self-consistent with it.", "In our tests on 16 gaps under 4 eV, HSE06 with the coupling was 0.2 eV narrower than measured on average, and it can be 1 eV narrower in an ionic crystal.", "Coordinates of k are in the reciprocal axes of the conventional cell.", "The remaining notes are on the crystal's structure and ground state.", "Nearly all the compounds of Ra from which the hull is built are copies of like elements' compounds, so a missing competing phase is likelier than usual."], "structure": {"cell": {"a": 4.325, "b": 6.194, "c": 13.119}, "sites": [["Ra", "2a", 0, 0, 0], ["Pb", "4i", 0, 0, 0.333], ["S", "2d", 0.5, 0, 0.5], ["S", "4j", 0.5, 0, 0.1809]], "relaxed_in": "r²SCAN+rVV10", "starting_structure": "a guess, made by putting other elements into another crystal's structure, with its cell estimated from like compounds, by learned potentials and a fit to DFT's volumes"}, "values": {"band_gap_eV": 2.15, "gap_type": "indirect", "valence_top_at": "zone-boundary point k = (0.5, 0.5, 0.5)", "conduction_bottom_at": "zone-boundary point k = (0.5, 0.5, 0)", "least_direct_gap_eV": 2.26, "least_direct_gap_at": "zone-boundary point k = (0.5, 0.5, 0.5)", "band_gap_with_spin_orbit_eV": 1.46, "least_direct_gap_with_spin_orbit_eV": 1.53}, "ground_state": {"method": "r²SCAN+rVV10", "program": "dft", "energy_above_hull_meV_per_atom": 27, "band_gap_eV": 1.81, "band_gap_with_spin_orbit_eV": 1.15, "magnetic_order": "none"}, "notes_on_the_results": {"notes": ["At their nearest, the two edges' k-points lie 0.24 Å⁻¹ apart."]}, "run_times": {"this_property": ["HSE06 single point with band energies, 2 runs (6 atoms): 8 s (32 k-points, bands at 2 k-points) and 17 s (48 k-points, bands at 5 k-points) on 16 vCPUs (Intel Xeon).", "HSE06+SOC single point with band energies (6 atoms, 32 k-points, bands at 2 k-points): 3.5 min on 32 vCPUs (Intel Xeon).", "Together these used 2.0 vCPU-hours."]}}